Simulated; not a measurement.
{"material": "P4/mmm PdHg(101) on P4₂/mnm TiO₂(110)", "family": "metals on semiconductors and insulators", "design": {"substrate": "TiO2", "film": "PdHg", "fit": 1}, "method": "One abrupt interface between two stoichiometric slabs in vacuum, at 0 K, with the film strained to the substrate. Indices are on the axes of each space group's standard setting. Each crystal was relaxed beforehand in r²SCAN+rVV10 in VASP. The learned potential PET-MAD ranked its faces and endings, and with D3 chose the arrangement, and but for magnetic metals and some other magnets set the film's thinning and inner displacements and each slab's far face, which DFT holds as they are. r²SCAN+rVV10 in our DFT code (PAW, 480 eV, dipole correction) relaxed up to 6 Å on each side of the interface, and the same atoms of each slab alone, for up to three pairs of endings. The values are those of the pair with the highest work of separation less the cost of its two cuts, which is the potential's less what the bare slabs gain in DFT. Band edges are those of the unstrained bulk crystals in HSE06, plus any spin–orbit shift from r²SCAN in VASP, lined up by the atoms' potentials in each slab's middle, and followed to the interface along any field there.", "check_against_measurements": {"summary": "The barriers were compared with published measurements on 249 pairs, whatever face was measured and with a pair's two barriers related by its measured gap, and were 0.45 eV off for electrons and 0.53 for holes (root mean square), with the largest misses on wide gaps. Their differences between two substrates under one metal beat predicting none, though for electrons only narrowly without the gaps of over 5 eV, but those between two metals on one substrate didn't: they were 0.44 eV off against 0.38, though 70% of those measured at 0.2 eV or more had the right sign. The works were compared with those of 62 pairs, mostly from liquid drops on ceramics or glass and then raised by 28% (the median by which the solid metals' calculated surface energies exceed their liquids' measured surface tensions), and were 0.76 J/m² too high on average, most of all on nitrides, SiC and diamond, and their differences were worse than predicting none (1.04 against 0.54 J/m²). The dipole is unchecked. Where two metals' barriers were calculated to differ by 0.65 eV or more, the measured difference was typically a third of that, so a ranking of metals is the calculation's, and may not hold in real contacts. The 25 electron barriers that were calculated at 0.6 eV or less, with 1.5 eV or more for holes, were 0.5 eV too low on average. About a fifth of the library was added after this comparison: most of its magnets, ordered alloys and semimetals, every crystal of over 24 atoms, and those with Pr, Nd or a noble gas. Eleven electron barriers with those metals, seven of them Cr's, were then 0.77 eV off, or 0.43 without Cr on BN, which was 2.2 eV too low. Three more were stopped unfinished.", "properties": {"electron barrier": {"bar": "missed, with an error in a change of substrate of 0.63 eV, against a bar of 0.40 and 1.31 for predicting no change", "least_change_taken_as_resolved": "0.65 eV"}, "hole barrier": {"bar": "missed, with an error in a change of substrate of 0.80 eV, against a bar of 0.40 and 1.71 for predicting no change", "least_change_taken_as_resolved": "0.8 eV"}}, "failed": {"a barrier's change between two metals on one substrate": "an error of 0.44 eV, against a bar of 0.40 and 0.38 for predicting no change", "work of separation": "an error in a change of 1.04 J/m², against a bar of 0.45 and 0.54 for predicting no change"}}, "known_limit": "Against measurements of liquid metals on crystals with a gap, this method's works of separation did worse than predicting no change. They are those of ideal, clean faces, and can be many times the measured ones, above all on diamond, SiC and nitrides.", "warnings": ["Nothing tests how far the two crystals would react in time, or whether this interface could be grown. Other faces, endings or oxygen contents can give very different values."], "caution": "Some of these results are doubtful; see the notes after them.", "substrate": {"formula": "TiO2", "space_group": "P4_2/mnm", "lattice_lengths_A": [4.587, 4.587, 2.957], "face": "(110)", "cells_in_the_ending": 1, "outer_planes_before_relaxing": "O, Ti₂O₂ at 1.3 Å, O at 2.5 Å", "on_the_relaxed_bare_face": "each element's outermost atom lies at a depth of 0.0 Å for O and 1.1 Å for Ti", "hse06_gap_eV": 3.37, "r2scan_rvv10_gap_without_spin_orbit_coupling_eV": 2.21, "spin_orbit_coupling_included": false, "bare_ionisation_energy_eV": 8.07, "bare_electron_affinity_eV": 4.69}, "film": {"formula": "PdHg", "space_group": "P4/mmm", "lattice_lengths_A": [3.03, 3.03, 3.791], "face": "(101)", "cells_in_the_ending": 1, "outer_planes_before_relaxing": "PdHg, PdHg at 2.4 Å", "on_the_relaxed_bare_face": "each element's outermost atom lies at a depth of 0.0 Å for Hg and 0.3 Å for Pd", "note": "The lattice lengths are the unstrained crystal's, and the bare levels the strained film's.", "bare_work_function_eV": 4.74}, "fit": "4 cells of PdHg(101) on 3 of TiO₂(110), with [010] along [001], in 57.6 Å² and 148 atoms; the film is strained by +0.3% and −2.4% in the plane and +1.4% along its normal", "values": {"electron_barrier_eV": 0.52, "hole_barrier_eV": 2.85, "work_of_separation_J_per_m2": 0.62, "shortest_distance_across_A": 2.29, "interface_dipole_eV": -0.47}, "standard_errors": {"electron_barrier_eV": 0.2, "hole_barrier_eV": 0.2, "interface_dipole_eV": 0.2}, "definitions": {"electron_barrier_eV": "The substrate's conduction edge less the Fermi level.", "hole_barrier_eV": "The Fermi level less the substrate's valence edge.", "work_of_separation_J_per_m2": "The energy to part the interface into two relaxed slabs, with the film still strained.", "shortest_distance_across_A": "The shortest distance between an atom of the substrate and one of the film.", "interface_dipole_eV": "How far joining raises the film's levels against the substrate's, from where a common vacuum level puts them.", "standard_errors": "Rough allowances for tied endings, a field in a slab, charge in r²SCAN's bands or a semimetal's gap on the k-mesh. They aren't statistical, and leave out the method's own error."}, "search": ["the learned potential PET-MAD, with D3's dispersion, relaxed 32 placings, and has a work of separation of 0.79 J/m² for this one", "TiO₂ ends, before relaxing and in one cell of its face, in O, Ti₂O₂ at 1.3 Å, O at 2.5 Å", "PdHg ends, before relaxing and in one cell of its face, in PdHg, PdHg at 2.4 Å", "PdHg's (101) is (111) on the fcc-like axes that are often used for it"], "other_endings": [], "bonding": "shortest distance across 2.29 Å (Pd–O, the film's atom first); contacts within 1.17 times their covalent radii and 0.7 Å of both atoms' shortest: Pd–O 3.5 per nm² at 2.29–2.33 Å", "structure": {"cell_A": [[2.957, 0.0, 0.0], [0.0, 19.463, 0.0], [0.0, 0.0, 44.8]], "symbols": "O Ti Ti O O O O Ti Ti O O O O Ti Ti O O O O Ti Ti O O O O Ti Ti O O O O Ti Ti O O O O Ti Ti O O O O Ti Ti O O O O Ti Ti O O O O Ti Ti O O O O Ti Ti O O O O Ti Ti O O O O Ti Ti O O O O Ti Ti O O O O Ti Ti O O O O Ti Ti O O O O Ti Ti O O O O Ti Ti O O O Pd Hg Pd Hg Pd Hg Pd Hg Pd Hg Pd Hg Pd Hg Pd Hg Pd Hg Pd Hg Pd Hg Pd Hg Pd Hg Pd Hg Pd Hg Pd Hg Pd Hg Pd Hg Pd Hg Pd Hg", "substrate_atoms": 108, "positions_from_the_learned_potential_A": [[0.01, 19.46, 7.12], [0.0, 3.24, 8.58], [1.5, 0.0, 8.19], [1.48, 2.03, 8.25], [1.48, 4.46, 8.26], [0.0, 0.0, 9.66], [0.0, 3.24, 10.38], [0.01, 19.46, 11.52], [1.48, 3.24, 11.74], [1.48, 5.19, 11.62], [1.48, 1.3, 11.62], [0.0, 3.24, 12.91], [0.0, 0.0, 13.62], [0.0, 3.24, 14.89], [1.48, 0.0, 14.89], [1.48, 1.97, 14.89], [1.48, 4.51, 14.89], [0.0, 0.0, 16.16], [0.0, 3.24, 16.86], [0.0, 0.0, 18.13], [1.48, 3.24, 18.13], [1.48, 5.22, 18.13], [1.48, 1.27, 18.13], [0.0, 3.24, 19.4], [0.0, 0.0, 20.1], [2.95, 3.31, 21.41], [1.48, 0.08, 21.26], [1.48, 1.96, 21.38], [1.48, 4.54, 21.39], [2.96, 0.0, 22.63], [2.96, 3.24, 23.34], [2.96, 19.45, 24.42], [1.46, 3.22, 24.72], [1.48, 5.24, 24.79], [1.48, 1.21, 24.73], [2.95, 3.16, 25.88], [0.01, 6.48, 7.12], [0.0, 9.73, 8.58], [1.5, 6.49, 8.19], [1.48, 8.51, 8.25], [1.48, 10.95, 8.26], [0.0, 6.49, 9.66], [0.0, 9.73, 10.38], [0.01, 6.49, 11.52], [1.48, 9.73, 11.74], [1.48, 11.67, 11.62], [1.48, 7.79, 11.62], [0.0, 9.73, 12.91], [0.0, 6.49, 13.62], [0.0, 9.73, 14.89], [1.48, 6.49, 14.89], [1.48, 8.46, 14.89], [1.48, 11.0, 14.89], [0.0, 6.49, 16.16], [0.0, 9.73, 16.86], [0.0, 6.49, 18.13], [1.48, 9.73, 18.13], [1.48, 11.71, 18.13], [1.48, 7.76, 18.13], [0.0, 9.73, 19.4], [0.0, 6.49, 20.1], [2.95, 9.8, 21.38], [1.48, 6.57, 21.27], [1.48, 8.44, 21.37], [1.48, 11.03, 21.37], [2.96, 6.48, 22.65], [2.96, 9.72, 23.29], [2.95, 6.48, 24.45], [1.48, 9.72, 24.66], [1.48, 11.75, 24.74], [1.48, 7.7, 24.75], [2.96, 9.72, 25.79], [0.01, 12.97, 7.12], [0.0, 16.22, 8.58], [1.5, 12.98, 8.19], [1.48, 15.0, 8.25], [1.48, 17.44, 8.26], [0.0, 12.98, 9.66], [0.0, 16.22, 10.38], [0.01, 12.97, 11.52], [1.48, 16.22, 11.74], [1.48, 18.16, 11.62], [1.48, 14.27, 11.62], [0.0, 16.22, 12.91], [0.0, 12.98, 13.62], [0.0, 16.22, 14.89], [1.48, 12.98, 14.89], [1.48, 14.95, 14.89], [1.48, 17.49, 14.89], [0.0, 12.98, 16.16], [0.0, 16.22, 16.86], [0.0, 12.98, 18.13], [1.48, 16.22, 18.13], [1.48, 18.19, 18.13], [1.48, 14.25, 18.13], [0.0, 16.22, 19.4], [0.0, 12.98, 20.1], [2.95, 16.28, 21.41], [1.48, 13.05, 21.27], [1.48, 14.94, 21.38], [1.48, 17.51, 21.39], [2.96, 12.99, 22.66], [2.95, 16.2, 23.35], [2.96, 12.98, 24.45], [1.48, 16.23, 24.72], [1.48, 18.23, 24.72], [1.48, 14.21, 24.8], [2.95, 16.28, 25.9], [2.94, 15.24, 37.4], [1.46, 12.83, 37.68], [2.94, 13.27, 35.13], [1.46, 15.73, 35.11], [2.94, 16.21, 32.75], [1.46, 13.77, 32.75], [2.94, 14.29, 30.39], [1.46, 16.69, 30.36], [2.94, 17.1, 28.03], [1.46, 14.53, 27.91], [2.94, 10.37, 37.4], [1.46, 7.96, 37.68], [2.94, 8.4, 35.13], [1.46, 10.86, 35.11], [2.94, 11.34, 32.75], [1.46, 8.91, 32.75], [2.94, 9.4, 30.42], [1.46, 11.83, 30.42], [2.94, 12.2, 28.1], [1.46, 9.77, 28.03], [2.94, 5.5, 37.4], [1.46, 3.09, 37.68], [2.94, 3.53, 35.13], [1.46, 5.99, 35.11], [2.94, 6.47, 32.75], [1.46, 4.04, 32.75], [2.94, 4.51, 30.37], [1.46, 6.93, 30.41], [2.94, 7.38, 28.11], [1.46, 5.02, 27.89], [2.94, 0.64, 37.4], [1.46, 17.69, 37.68], [2.94, 18.13, 35.13], [1.46, 1.13, 35.11], [2.94, 1.61, 32.75], [1.46, 18.64, 32.75], [2.94, 19.11, 30.32], [1.46, 2.06, 30.36], [2.94, 2.58, 28.07], [1.46, 0.08, 27.83]], "relaxed_positions_A": [[0.01, 19.46, 7.12], [0.0, 3.24, 8.58], [1.5, 0.0, 8.19], [1.48, 2.03, 8.25], [1.48, 4.46, 8.26], [0.0, 0.0, 9.66], [0.0, 3.24, 10.38], [0.01, 19.46, 11.52], [1.48, 3.24, 11.74], [1.48, 5.19, 11.62], [1.48, 1.3, 11.62], [0.0, 3.24, 12.91], [0.0, 0.0, 13.62], [0.0, 3.24, 14.89], [1.48, 0.0, 14.89], [1.48, 1.97, 14.89], [1.48, 4.51, 14.89], [0.0, 0.0, 16.16], [0.0, 3.24, 16.86], [0.0, 0.0, 18.13], [1.48, 3.24, 18.13], [1.48, 5.22, 18.13], [1.48, 1.27, 18.13], [0.0, 3.24, 19.4], [0.0, 0.0, 20.1], [2.96, 3.24, 21.44], [1.48, -0.0, 21.3], [1.48, 1.95, 21.38], [1.48, 4.53, 21.38], [2.96, 0.0, 22.66], [2.96, 3.24, 23.36], [2.96, 19.47, 24.46], [1.48, 3.23, 24.74], [1.48, 5.25, 24.81], [1.48, 1.22, 24.76], [2.96, 3.19, 25.89], [0.01, 6.48, 7.12], [0.0, 9.73, 8.58], [1.5, 6.49, 8.19], [1.48, 8.51, 8.25], [1.48, 10.95, 8.26], [0.0, 6.49, 9.66], [0.0, 9.73, 10.38], [0.01, 6.49, 11.52], [1.48, 9.73, 11.74], [1.48, 11.67, 11.62], [1.48, 7.79, 11.62], [0.0, 9.73, 12.91], [0.0, 6.49, 13.62], [0.0, 9.73, 14.89], [1.48, 6.49, 14.89], [1.48, 8.46, 14.89], [1.48, 11.0, 14.89], [0.0, 6.49, 16.16], [0.0, 9.73, 16.86], [0.0, 6.49, 18.13], [1.48, 9.73, 18.13], [1.48, 11.71, 18.13], [1.48, 7.76, 18.13], [0.0, 9.73, 19.4], [0.0, 6.49, 20.1], [2.96, 9.73, 21.41], [1.48, 6.48, 21.31], [1.48, 8.44, 21.37], [1.48, 11.02, 21.37], [2.96, 6.48, 22.68], [2.96, 9.73, 23.3], [2.96, 6.48, 24.48], [1.48, 9.73, 24.68], [1.48, 11.75, 24.75], [1.48, 7.71, 24.75], [2.96, 9.72, 25.81], [0.01, 12.97, 7.12], [0.0, 16.22, 8.58], [1.5, 12.98, 8.19], [1.48, 15.0, 8.25], [1.48, 17.44, 8.26], [0.0, 12.98, 9.66], [0.0, 16.22, 10.38], [0.01, 12.97, 11.52], [1.48, 16.22, 11.74], [1.48, 18.16, 11.62], [1.48, 14.27, 11.62], [0.0, 16.22, 12.91], [0.0, 12.98, 13.62], [0.0, 16.22, 14.89], [1.48, 12.98, 14.89], [1.48, 14.95, 14.89], [1.48, 17.49, 14.89], [0.0, 12.98, 16.16], [0.0, 16.22, 16.86], [0.0, 12.98, 18.13], [1.48, 16.22, 18.13], [1.48, 18.19, 18.13], [1.48, 14.25, 18.13], [0.0, 16.22, 19.4], [0.0, 12.98, 20.1], [2.96, 16.22, 21.44], [1.48, 12.97, 21.31], [1.48, 14.94, 21.39], [1.48, 17.51, 21.39], [2.96, 12.99, 22.68], [2.96, 16.22, 23.36], [2.96, 12.98, 24.49], [1.48, 16.24, 24.75], [1.48, 18.24, 24.76], [1.48, 14.22, 24.81], [2.96, 16.29, 25.91], [2.94, 15.17, 37.45], [1.46, 12.76, 37.73], [2.94, 13.2, 35.18], [1.46, 15.66, 35.16], [2.94, 16.14, 32.8], [1.46, 13.71, 32.8], [2.94, 14.26, 30.46], [1.46, 16.66, 30.41], [2.94, 17.12, 28.08], [1.46, 14.59, 28.03], [2.94, 10.3, 37.45], [1.46, 7.89, 37.73], [2.94, 8.33, 35.18], [1.46, 10.79, 35.16], [2.94, 11.27, 32.8], [1.46, 8.84, 32.8], [2.94, 9.36, 30.48], [1.46, 11.79, 30.48], [2.94, 12.25, 28.18], [1.46, 9.84, 28.11], [2.94, 5.44, 37.45], [1.46, 3.03, 37.73], [2.94, 3.47, 35.18], [1.46, 5.93, 35.16], [2.94, 6.41, 32.8], [1.46, 3.97, 32.8], [2.94, 4.47, 30.43], [1.46, 6.9, 30.47], [2.94, 7.44, 28.19], [1.46, 5.06, 28.0], [2.94, 0.57, 37.45], [1.46, 17.63, 37.73], [2.94, 18.06, 35.18], [1.46, 1.06, 35.16], [2.94, 1.54, 32.8], [1.46, 18.57, 32.8], [2.94, 19.08, 30.4], [1.46, 2.03, 30.4], [2.94, 2.62, 28.11], [1.46, 0.09, 27.94]], "largest_force_eV_per_A": 0.022}, "notes_on_the_results": {"warnings": ["The Fermi level has reached r²SCAN's own conduction band, whose carriers hold it back, so the barriers are less sure. The edges are read just behind the relaxed atoms."]}, "run_times": ["structure search with the learned potential PET-MAD and D3 (148 atoms): 314 s on 16 vCPUs (AMD EPYC).", "r²SCAN+rVV10 potentials and edges of a bulk crystal in our DFT code (6 atoms): 4 s on 16 vCPUs (AMD EPYC).", "HSE06 band edges of a bulk crystal in our DFT code (6 atoms): 6 s on 16 vCPUs (AMD EPYC).", "r²SCAN+rVV10 relaxation of a slab in our DFT code, 3 runs (40 to 148 atoms): 105 to 1,094 s each on 16 vCPUs (AMD EPYC).", "r²SCAN+rVV10 single point of a slab in our DFT code, 3 runs (40 to 148 atoms): 59 to 486 s each on 16 vCPUs (AMD EPYC)."]}